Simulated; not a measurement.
{"series": "Adsorption of aromatic rings on bare monoclinic ZrO₂(-111)", "what_changes": "the ring", "about": "These values are gathered from the members' own records, and the series may have further members that aren't given here. A pair of members is compared in the methods that have both. The methods disagree on it if two put it in opposite orders, each by more than any stated margin, and it's otherwise too close to tell if one is within that margin. Signs are counted likewise. A percentage is null where the mean size is within the margin. Agreement between methods doesn't show that they're right.", "quantities": [{"quantity": "adsorption energy, in eV", "methods_and_checks": ["Plane-wave PAW DFT, with one adsorbate in a periodic slab's cell. A learned potential proposed the poses, r²SCAN+rVV10 relaxed the best, and the other functionals took its lowest structure, which they relaxed again on metals and left as it was elsewhere, so another form may be lower in them. Each value is for the lowest structure found in which the adsorbate stays whole, counted from the clean slab and the free adsorbate, and is negative for binding. A member that reacted in every start, or in effect in its lowest structure, is missing. Reactions weren't searched for and no barrier was calculated, so a member with no remark on a lower product may be only metastable too. Members can also differ in their cell, as each one's coverage shows, and unlike surfaces in their slab's thickness and in how fully they're ended."], "members": [{"member": "C6H6", "note": "0.8 per nm²; C partly bonded to the surface's Zr at 3.03 Å", "r²SCAN+rVV10": -0.9, "rev-vdW-DF2": -0.72, "RPBE-D3": -0.77, "HSE06-D3": -1.05, "ωB97M-V": -1.0}, {"member": "pyridine", "note": "0.8 per nm²; N bonded to the surface's Zr at 2.41 Å", "r²SCAN+rVV10": -1.41, "rev-vdW-DF2": -1.27, "RPBE-D3": -1.23, "HSE06-D3": -1.5, "ωB97M-V": -1.47}, {"member": "pyrrole", "note": "0.8 per nm²; C partly bonded to the surface's Zr at 2.98 Å, hydrogen-bonded", "r²SCAN+rVV10": -1.28, "rev-vdW-DF2": -1.09, "RPBE-D3": -1.04, "HSE06-D3": -1.32, "ωB97M-V": -1.34}, {"member": "benzotriazole", "note": "0.8 per nm²; N bonded to the surface's Zr at 2.48 Å", "r²SCAN+rVV10": -1.71, "rev-vdW-DF2": -1.5, "RPBE-D3": -1.28, "HSE06-D3": -1.73, "ωB97M-V": -1.79}], "agreement": {"margin": 0.05, "all methods": {"on_each_member's_sign": {"agree": 4, "disagree": 0}, "on_each_pair's_order": {"agree": 5, "disagree": 0, "too_close_to_tell": 1}}, "rev-vdW-DF2 against r²SCAN+rVV10": {"on_each_member's_sign": {"agree": 4, "disagree": 0}, "on_each_pair's_order": {"agree": 6, "disagree": 0}, "mean_difference": 0.18, "mean_absolute_difference_as_percent_of_the_mean_size": 13.6, "mean_absolute_difference_in_changes_between_members_as_percent_of_their_mean_size": 8.6}, "RPBE-D3 against r²SCAN+rVV10": {"on_each_member's_sign": {"agree": 4, "disagree": 0}, "on_each_pair's_order": {"agree": 5, "disagree": 0, "too_close_to_tell": 1}, "mean_difference": 0.245, "mean_absolute_difference_as_percent_of_the_mean_size": 18.5, "mean_absolute_difference_in_changes_between_members_as_percent_of_their_mean_size": 37.5}, "HSE06-D3 against r²SCAN+rVV10": {"on_each_member's_sign": {"agree": 4, "disagree": 0}, "on_each_pair's_order": {"agree": 6, "disagree": 0}, "mean_difference": -0.075, "mean_absolute_difference_as_percent_of_the_mean_size": 5.7, "mean_absolute_difference_in_changes_between_members_as_percent_of_their_mean_size": 17.2}, "ωB97M-V against r²SCAN+rVV10": {"on_each_member's_sign": {"agree": 4, "disagree": 0}, "on_each_pair's_order": {"agree": 6, "disagree": 0}, "mean_difference": -0.075, "mean_absolute_difference_as_percent_of_the_mean_size": 5.7, "mean_absolute_difference_in_changes_between_members_as_percent_of_their_mean_size": 5.5}}}]}